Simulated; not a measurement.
{"subject": "Segregation of Zn to the Σ3 (110) twist boundary of Mo (bcc)", "series": ["Guests at the Σ3 (110) twist boundary of Mo (bcc), in which the guest changes", "Zn at the grain boundaries of Mo (bcc), in which the boundary changes", "Zn at the Σ3 (110) twist boundary of bcc metals, in which the host changes"], "method": "Plane-wave PAW r²SCAN, at a cutoff of 450 eV, with no spin–orbit coupling, zero-point energy or entropy. The periodic cell has 156 sites and one guest for every 0.84 nm² of the boundary, 9.5 Å from its images. Its size is fixed, and its second boundary, whose atoms are held, is 15.6 Å away. The learned potential PET-MAD proposed forms at the boundary from 27 starts. r²SCAN relaxed 7 of those forms, mostly the likeliest to be lowest. The perfect crystal, in a cell of 128 sites, was searched likewise. The starts had the guest both on sites and in holes, and an atom that it replaces goes to the perfect crystal. The boundary has more symmetry than the whole cell, so some of the forms that were relaxed may be near copies. Only the lowest of any that match is listed. A guest beside a vacancy wasn't tried, and a large one may lie lower there. Relaxations ran to 0.015 eV/Å, looser than the program's default, on 4 k-points with a Gaussian smearing of 0.25 eV. Each energy is a single point on 23 k-points, at a smearing of 0.15 eV, with a search for lower electronic states, extrapolated to no smearing. In those the program solves a few k-points and interpolates to the rest, which isn't its default, and the search's trials take a coarser mesh. The other cells' meshes are about as dense. The other methods are such single points on r²SCAN's lowest structures, scaled to their own volume of Mo: PBEsol (300 eV, lengths × 0.9932) and RPBE (300 eV, lengths × 1.008). Neighbours are an element's atoms up to 1.25 times as far as its nearest. A segregation energy is a form's energy less that of the guest's lowest form in the perfect crystal, so a negative one means that the boundary binds it. Whether the guest would dissolve or precipitate isn't tested.", "known_errors": "In our tests on 14 cases in metals, twice the area moved the lowest segregation energy by 0.04 eV on average (6% of the mean size, and at most 0.20 eV), and the change in the work of separation by 0.05 eV on average (5% of the mean size, and at most 0.39 eV). Harder searches on other potentials found a form over 0.05 eV lower, in the bulk or at the boundary, in none of 40 random cases, and on the faces in 1 of 40.", "lab_check": "This sort missed its lab check, of segregation energies in metals. Differences between guests' enthalpies in one metal were off by 0.43 eV, or 139% of their measured size. The median of three of our higher-energy boundaries stood for a polycrystal. Ours is the lowest site's energy at 0 K, while a measurement is made hot, and averages over many sites.", "clean_boundary": {"method": "r²SCAN", "crystal": "bcc", "sigma": 3, "disorientation_deg": 60.0, "energy_J_m2": 0.673, "excess_volume_A": 0.07, "work_of_separation_J_m2": 5.39, "roomiest_hole_radius_A": 1.93, "roomiest_hole_radius_in_the_bulk_A": 1.76, "repeat_in_coincidence_cells": 1, "found_by": "A search of 2,604 trials on interatomic potentials, ranked by the learned PET-MAD, varied the grains' slide, the boundary's number of atoms and its repeat, at the crystal's composition. r²SCAN relaxed the lowest candidates, and this is the lowest of those that ended soundly, or the simplest that ties with it."}, "in_the_perfect_crystal": [{"form": "in place of Mo", "r²SCAN": {"site_without_the_guest": {"neighbours": "14 Mo at a mean 2.91 Å", "Voronoi_volume_A3": 15.6}, "guest_to_neighbours_A": {"Mo": [2.76, 2.76, 2.76, 2.76, 2.76, 2.76, 2.76, 2.76, 3.11, 3.11, 3.11, 3.11, 3.11, 3.11]}, "guest_Voronoi_volume_A3": 15.9, "largest_move_of_the_host_A": 0.04, "guest_Bader_charge_e": -0.15}}], "at_the_boundary": [{"form": "in place of Mo, 1.2 Å from the plane", "r²SCAN": {"site_without_the_guest": {"neighbours": "13 Mo at a mean 2.89 Å", "Voronoi_volume_A3": 15.8}, "guest_to_neighbours_A": {"Mo": [2.69, 2.7, 2.71, 2.73, 2.74, 2.74, 2.81, 2.83, 3.02, 3.1, 3.1, 3.1, 3.13]}, "guest_Voronoi_volume_A3": 15.8, "largest_move_of_the_host_A": 0.07, "guest_Bader_charge_e": -0.2, "segregation_energy_eV": -0.15}}, {"form": "in place of Mo, 1.2 Å from the plane", "r²SCAN": {"site_without_the_guest": {"neighbours": "13 Mo at a mean 2.89 Å", "Voronoi_volume_A3": 15.8}, "guest_to_neighbours_A": {"Mo": [2.69, 2.7, 2.71, 2.71, 2.74, 2.74, 2.8, 2.81, 3.01, 3.08, 3.09, 3.16, 3.19]}, "guest_Voronoi_volume_A3": 15.8, "largest_move_of_the_host_A": 0.08, "guest_Bader_charge_e": -0.21, "segregation_energy_eV": -0.12}}, {"form": "in place of Mo, 1.1 Å from the plane (the roomiest site)", "r²SCAN": {"site_without_the_guest": {"neighbours": "14 Mo at a mean 2.93 Å", "Voronoi_volume_A3": 16.1}, "guest_to_neighbours_A": {"Mo": [2.72, 2.73, 2.75, 2.75, 2.76, 2.78, 2.79, 2.83, 3.03, 3.08, 3.1, 3.15, 3.16, 3.31]}, "guest_Voronoi_volume_A3": 16.1, "largest_move_of_the_host_A": 0.14, "guest_Bader_charge_e": -0.17, "segregation_energy_eV": 0.06}}, {"form": "in place of Mo, 3.4 Å from the plane (the tightest site)", "r²SCAN": {"site_without_the_guest": {"neighbours": "14 Mo at a mean 2.90 Å", "Voronoi_volume_A3": 15.5}, "guest_to_neighbours_A": {"Mo": [2.74, 2.75, 2.75, 2.75, 2.75, 2.75, 2.76, 2.76, 3.05, 3.05, 3.1, 3.1, 3.12, 3.13]}, "guest_Voronoi_volume_A3": 15.7, "largest_move_of_the_host_A": 0.07, "guest_Bader_charge_e": -0.14, "segregation_energy_eV": 0.12}}], "lowest_form": {"segregation_energy_eV": {"r²SCAN": -0.15, "PBEsol": -0.12, "RPBE": -0.12}, "agreement": "The methods agree on the sign. In r²SCAN, PBEsol and RPBE the boundary binds the guest. They span 0.03 eV, or 20% of the largest."}, "cohesion": {"method": "The cell is parted at the weakest cut that was found for the clean boundary (others may be as weak) by 13 Å of vacuum, with a dipole correction, and relaxed. The change in the work of separation is the guest's energy on the faces less that in its lowest form at the boundary (Rice and Wang's measure), so a positive one strengthens it and a negative one embrittles it. This is ideal brittle parting, with no plasticity, and it matters only as far as the guest gathers there. r²SCAN relaxed 3 of the potential's forms on the faces.", "lab_check": "This sort passed its lab check, of the sign of a guest's effect on cohesion in metals. Most of those measurements are loose, and the size of the change is unchecked.", "with_the_guest_in_its_lowest_form_on_or_just_under_either_face": {"form": "in place of Mo, 0.2 Å beyond the outermost plane of a face", "r²SCAN": {"site_without_the_guest": {"neighbours": "10 Mo at a mean 2.86 Å"}, "guest_to_neighbours_A": {"Mo": [2.79, 2.79, 2.8, 2.8, 2.81, 2.81, 3.13, 3.13, 3.15, 3.15]}, "largest_move_of_the_host_A": 0.07, "guest_Bader_charge_e": -0.21, "change_in_work_function_eV": -0.02, "segregation_energy_eV": -1.02}, "change_in_work_of_separation_eV_per_guest": {"r²SCAN": -0.88, "PBEsol": -0.9, "RPBE": -0.92}, "at_this_coverage": {"r²SCAN": {"J_m2": -0.17, "percent_of_the_clean_work": -3.1}}, "agreement": "The methods agree on the sign. In r²SCAN, PBEsol and RPBE it lowers the work of separation of the boundary. They span 0.04 eV, or 4% of the largest."}, "with_the_guest_left_where_that_cut_finds_it": "the same form"}, "structure": {"about": "The lowest form at the boundary, relaxed in r²SCAN, in Å, from the guest outwards. The boundary is normal to z.", "cell": [[7.718, 5.457, 0.0], [-7.718, 5.457, 0.0], [-1.294, -1.03, 29.101]], "atoms": "Zn 0.00 0.00 0.00; Mo -1.32 -0.14 2.34; Mo 2.55 0.89 0.03; Mo -1.35 0.88 -2.19; Mo 1.26 -0.96 -2.22; Mo -0.03 -2.74 0.02; Mo -0.04 2.74 0.03; Mo -2.63 -0.98 0.11; Mo 1.24 -1.04 2.32; Mo 1.22 1.75 -2.14; Mo 2.50 -1.84 0.03; Mo -1.31 -1.83 -2.13; Mo 1.24 1.69 2.29; Mo -2.60 1.75 0.08; Mo -1.34 2.60 2.39; Mo -1.34 -2.87 2.39; Mo 2.51 3.60 0.02; Mo 3.82 -0.03 -2.17; Mo -0.04 -0.04 -4.40; Mo -1.33 3.61 -2.16; Mo 1.24 -3.68 -2.18; Mo -3.90 -0.03 -2.17; Mo 3.83 0.74 2.39; Mo 1.25 -3.76 2.33; Mo -3.89 0.75 2.40; Mo -0.05 0.77 4.57; Mo 3.82 -1.99 2.39; Mo -3.89 -1.98 2.38; Mo -0.04 -1.96 4.57; Mo -0.04 2.69 -4.39; Mo 2.54 0.87 -4.40; Mo 3.82 2.70 -2.17; Mo 1.25 4.52 -2.18; Mo 5.10 -0.97 0.10; Mo -0.04 -2.77 -4.40; Mo -2.62 -0.95 -4.39; Mo -3.90 2.70 -2.16; Mo 2.52 -0.14 4.57; Mo -5.19 0.87 0.04; Mo -2.61 -1.06 4.58; Mo 2.54 -1.86 -4.40; Mo 5.11 1.76 0.09; Mo -2.62 1.79 -4.39; Mo -2.61 1.67 4.59; Mo -0.04 3.49 4.58; Mo 2.52 2.59 4.57; Mo 2.52 -2.86 4.58; Mo 2.53 3.59 -4.38; Mo -2.62 -3.78 4.59; Mo -0.04 -4.69 4.59; Mo 5.10 -0.95 -4.39; Mo 6.39 0.87 -2.17; Mo 1.25 -0.95 -6.62; Mo -1.33 0.87 -6.62; Mo 6.38 -0.14 2.38; Mo -5.18 0.87 -4.39; Mo -5.19 -0.14 4.58; Mo -1.33 -0.14 6.80; Mo 5.10 -1.06 4.60; Mo -6.47 -1.03 2.33; Mo 5.11 1.79 -4.38; Mo 1.25 1.78 -6.62; Mo -0.04 5.42 -4.39; Mo 1.24 -1.04 6.80; Mo -1.33 -1.86 -6.63; Mo 1.24 1.68 6.79; Mo -1.33 2.59 6.81; Mo -1.33 -2.86 6.80; Mo 3.82 -0.04 -6.62; Mo -1.33 3.59 -6.62; Mo 1.25 -3.68 -6.62; Mo -3.90 -0.04 -6.62; Mo 7.69 0.00 0.03; Mo 3.81 0.77 6.80; Mo 1.24 -3.78 6.80; Mo -3.90 0.77 6.80; Mo 3.81 -1.96 6.80; Mo -3.91 -1.96 6.80; Mo 1.25 4.51 -6.62; Mo 3.82 2.69 -6.62; Mo -3.90 2.68 -6.63; Mo -0.04 -0.05 -8.85; Mo -0.04 0.78 9.04; Mo 6.39 0.87 -6.62; Mo -0.04 -1.95 9.04; Mo 2.54 0.86 -8.85; Mo -0.04 2.68 -8.85; Mo -0.04 -2.77 -8.85; Mo -2.61 -0.96 -8.86; Mo 6.39 -0.13 6.81; Mo 2.52 -0.14 9.03; Mo 2.54 -1.87 -8.85; Mo -2.61 1.77 -8.86; Mo -6.48 -1.05 6.80; Mo -2.62 -1.04 9.03; Mo -2.62 1.69 9.03; Mo -0.04 3.50 9.04; Mo 2.53 2.59 9.03; Mo 2.52 -2.87 9.03; Mo 2.54 3.59 -8.85; Mo -2.62 -3.77 9.03; Mo -0.04 -4.68 9.04; Mo 5.11 -0.96 -8.86; Mo -5.18 0.86 -8.86; Mo -0.04 5.41 -8.85; Mo 5.11 1.77 -8.86; Mo -5.19 -0.14 9.03; Mo 5.10 -1.04 9.03; Mo 1.25 -0.97 -11.07; Mo -1.33 0.85 -11.08; Mo 1.25 1.76 -11.07; Mo -1.33 -1.87 -11.08; Mo -1.33 -0.13 11.26; Mo 1.24 -1.03 11.26; Mo 1.24 1.69 11.26; Mo -1.33 2.60 11.26; Mo -1.33 -2.86 11.26; Mo -1.33 3.58 -11.08; Mo 3.82 -0.05 -11.08; Mo 1.25 -3.69 -11.07; Mo -3.90 -0.05 -11.08; Mo 3.81 0.78 11.25; Mo -3.91 0.78 11.25; Mo 1.24 -3.76 11.26; Mo 1.25 4.49 -11.07; Mo 3.82 2.68 -11.08; Mo 3.81 -1.95 11.25; Mo -3.89 2.68 -11.08; Mo -3.90 -1.95 11.25; Mo 6.39 0.85 -11.09; Mo 6.39 -0.13 11.26; Mo -6.48 -1.03 11.26; Mo -0.03 -0.05 -13.28; Mo 2.52 0.83 -13.28; Mo -0.04 0.78 13.52; Mo -0.03 2.68 -13.28; Mo -0.03 -2.78 -13.28; Mo -2.61 -0.96 -13.35; Mo 2.52 -1.90 -13.28; Mo -0.04 -1.95 13.52; Mo 2.54 -0.13 13.46; Mo -2.61 1.77 -13.35; Mo -2.62 -1.02 13.45; Mo -2.62 1.71 13.45; Mo 2.54 2.60 13.46; Mo -0.04 3.50 13.52; Mo 2.52 3.56 -13.28; Mo 2.54 -2.86 13.46; Mo -2.62 -3.74 13.45; Mo -5.19 0.83 -13.28; Mo -0.04 -4.68 13.52; Mo 5.11 -0.96 -13.35; Mo -0.03 5.41 -13.28; Mo 5.11 1.77 -13.35; Mo 5.09 -1.02 13.45; Mo -5.18 -0.13 13.46"}, "run_times": ["relaxations with the learned potential PET-MAD, which propose the guest's sites, 3 runs (128 to 156 atoms): 49 to 144 s each on 16 vCPUs (AMD EPYC, Intel Xeon).", "r²SCAN relaxation, 13 runs (128 to 156 atoms): 177 to 1,620 s each on 8 vCPUs (AMD EPYC, Intel Xeon).", "r²SCAN single point, with a search for lower electronic states, in the DFT code, 2 runs (128 to 156 atoms): 340 to 2,015 s each on 16 vCPUs (AMD EPYC).", "r²SCAN single point, with a search for lower electronic states, in the DFT code, 2 runs (128 to 156 atoms): 38 to 82 s each on one H200.", "PBEsol stresses of the perfect crystal, for its lattice, in the DFT code (1 atoms): 5 s on 16 vCPUs (AMD EPYC).", "PBEsol single point, with a search for lower electronic states, in the DFT code, 3 runs (128 to 156 atoms): 22 to 29 s each on one H200.", "PBEsol single point, with a search for lower electronic states, in the DFT code (128 atoms): 144 s on 16 vCPUs (AMD EPYC).", "RPBE stresses of the perfect crystal, for its lattice, in the DFT code (1 atoms): 4 s on 16 vCPUs (AMD EPYC).", "RPBE single point, with a search for lower electronic states, in the DFT code, 3 runs (128 to 156 atoms): 20 to 30 s each on one H200.", "RPBE single point, with a search for lower electronic states, in the DFT code (128 atoms): 100 s on 16 vCPUs (AMD EPYC).", "r²SCAN single point, with a search for lower electronic states, in the DFT code, 8 runs (156 atoms): 55 to 101 s each on one H100.", "PBEsol single point, with a search for lower electronic states, in the DFT code, 2 runs (156 atoms): 23 to 31 s each on one H100.", "RPBE single point, with a search for lower electronic states, in the DFT code, 2 runs (156 atoms): 33 to 36 s each on one H100.", "r²SCAN relaxation (156 atoms): 14 s on one H200.", "r²SCAN relaxation, 4 runs (156 to 157 atoms): 17 to 23 s each on one H100."]}